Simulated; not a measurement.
{"formula": "V10Ge6B", "space_group": "P-31m", "property": "orbital make-up of the electronic states", "method": {"name": "r²SCAN, with Löwdin's projections of the states", "program": "our DFT code", "known_error": "In our tests on 61 crystals, our DFT code and VASP agreed within 0.05 eV on a centre and 1 point on a share nine times in ten, but another choice of orbitals often changes a share by 10 to 60% of itself, and typically moves a centre by 0.1 eV, or by 0.3 for an early metal's d and 0.7 for a metal's p."}, "notes": ["Our DFT code projects the states on free atoms' orbitals, made orthogonal by Löwdin's method, and our own script averages over energy, so counts and shares are approximate.", "A shell's centre is the mean energy of the middle 80% of its filled states, over all its element's atoms, and its marks are the means around their 10% and 90% points. Its count includes its share of the bonds, so a formally empty shell has one too.", "Energies are from the Fermi level, and states are counted down to −17 eV. A shell may have gaps between its marks, so its centre is a mean and needn't be a level. Weight in a distant band can pull a mark far out, and the centre too.", "Densities of states are of both spins, and are converged to about 5%, except beside narrow peaks and in dips. Those at the Fermi level are averaged over about 0.1 eV, so beside a steep edge they take in its tail.", "The rest of the states lies in shells that aren't named, such as most elements' outer s, or in no orbital, as between the atoms. Most metals' empty p shells aren't projected on, so their neighbours' counts and shares take in part of that weight."], "caution": "The crystal's structure or ground state is in some doubt; see the notes after the results.", "structure": {"cell": {"a": 7.254, "c": 4.915}, "sites": [["V", "2c", "1/3", "2/3", 0], ["V", "2d", "1/3", "2/3", 0.5], ["V", "6k", 0.2401, 0, 0.2521], ["Ge", "6k", 0.3956, 0, 0.7479], ["B", "1a", 0, 0, 0]], "relaxed_in": "r²SCAN", "starting_structure": "a guess, made by putting other elements into another crystal's structure, and relaxing or resizing it with learned potentials"}, "values": {"filled_shells": {"V 3d": {"electrons_per_atom": 4.0, "centre_eV": -2.11, "lower_mark_eV": -5.1, "upper_mark_eV": -0.5}, "Ge 4s": {"electrons_per_atom": 1.3, "centre_eV": -9.79, "lower_mark_eV": -11.5, "upper_mark_eV": -6.0}, "Ge 4p": {"electrons_per_atom": 3.1, "centre_eV": -3.96, "lower_mark_eV": -7.0, "upper_mark_eV": -2.1}, "B 2p": {"electrons_per_atom": 2.6, "centre_eV": -3.33, "lower_mark_eV": -6.1, "upper_mark_eV": -1.7}}, "states_at_the_fermi_level_per_eV_per_atom": 0.63, "mean_states_per_eV_per_atom_in_ranges_from_the_fermi_level": {"−1.5 to 0 eV": 0.62, "−0.3 to 0 eV": 0.46, "0 to 0.3 eV": 0.78, "0 to 1.5 eV": 1.01}, "shares_at_the_fermi_level_percent": {"V 3d": 93, "Ge 4p": 4, "the rest": 3}, "states_at_the_fermi_level_per_eV_per_atom_of_its_element": {"V 3d": 0.99, "Ge 4s": 0.004, "Ge 4p": 0.064, "B 2p": 0.032}}, "ground_state": {"method": "r²SCAN", "program": "our DFT code", "energy_above_hull_meV_per_atom": 0, "magnetic_order": "ferrimagnetic", "kind_of_order_is_decided_in_this_method": false}, "notes_on_the_results": {"notes": ["Within 1.5 eV of the Fermi level the density of states, per eV and atom and averaged over about 0.1 eV, is highest (1.43) at +0.60 eV. Within 1.5 eV of the Fermi level it is lowest (0.42) at −0.20 eV.", "The remaining notes are on the crystal's structure and ground state.", "The magnetic order is undecided, since the lowest states are too close to rank with confidence. DFT often gives a metal weak moments that the real one lacks, so this one's may not be real."]}, "run_times": {"this_property": ["Our DFT code, r²SCAN single point with density of states, 2 runs (17 atoms, 1,694-point k-mesh for the density of states, spin-polarised): 99 s (252 k-points) and 2.9 min (891 k-points) on 16 vCPUs (AMD EPYC)."]}}